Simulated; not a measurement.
{"material": "I4/mmm BaO₂(001) on F-43m CdSe(100)", "family": "junctions of semiconductors and insulators", "design": {"substrate": "CdSe F-43m", "film": "BaO2", "fit": 1}, "method": "One abrupt interface between two stoichiometric slabs in vacuum, at 0 K, with the film strained to the substrate. Indices are on the axes of each space group's standard setting. Each crystal was relaxed beforehand in r²SCAN+rVV10 in VASP. The learned potential PET-MAD ranked its faces and endings, and with D3 chose the arrangement, and but for magnetic metals and some other magnets set the film's thinning and inner displacements and each slab's far face, which DFT holds as they are. r²SCAN+rVV10 in our DFT code (PAW, 480 eV, dipole correction) relaxed up to 6 Å on each side of the interface, and the same atoms of each slab alone, for up to three pairs of endings. The values are those of the pair with the highest work of separation less the cost of its two cuts, which is the potential's less what the bare slabs gain in DFT. Band edges are those of the unstrained bulk crystals in HSE06, plus any spin–orbit shift from r²SCAN in VASP, lined up by the atoms' potentials in each slab's middle, and followed to the interface along any field there.", "check_against_measurements": {"summary": "The valence offsets were compared with published measurements on 103 pairs, whatever face was measured, and the conduction offsets on 40, many of them derived from measured gaps. They were 0.91 and 0.93 eV off (root mean square). Half of the valence offsets were within 0.38 eV, but 19 missed by over 1 eV, and the worst by 3.9 eV. Sorted afterwards, those with a face that is said to be made neutral by a partly filled plane, or with a warning of a field, did no better than predicting no change, and those with a gap of over 6 eV were about 1.2 eV off. The work and the dipole are unchecked. About a fifth of the library was added after this comparison: most of its magnets, ordered alloys and semimetals, every crystal of over 24 atoms, and those with Pr, Nd or a noble gas.", "properties": {"valence offset": {"bar": "missed, with a mean error in a change of 0.92 eV, against a bar of 0.35 and 1.76 for predicting no change", "least_change_taken_as_resolved": "0.95 eV"}, "conduction offset": {"bar": "missed, with a mean error in a change of 0.70 eV, against a bar of 0.35 and 1.42 for predicting no change", "least_change_taken_as_resolved": "0.95 eV"}}}, "known_limit": "Our DFT code often warns that a k-mesh, which is shifted off Γ, lacks the crystal's symmetry. For 107 bulk crystals with that warning, the HSE06 gaps were within 0.1 eV of VASP's. Its effect on the slabs is untested.", "warnings": ["Nothing tests how far the two crystals would react in time, or whether this interface could be grown. Other faces, endings or oxygen contents can give very different values."], "caution": "Some of these results are doubtful; see the notes after them.", "substrate": {"formula": "CdSe", "space_group": "F-43m", "lattice_lengths_A": [6.111, 6.111, 6.111], "face": "(100)", "cells_in_the_ending": 2, "outer_planes_before_relaxing": "Cd, Se₂ at 1.5 Å", "on_the_relaxed_bare_face": "each element's outermost atom lies at a depth of 0.0 Å for Cd and 0.1 Å for Se", "hse06_gap_eV": 1.39, "r2scan_rvv10_gap_without_spin_orbit_coupling_eV": 1.01, "spin_orbit_coupling_included": true, "bare_ionisation_energy_eV": 5.83, "bare_electron_affinity_eV": 4.44}, "film": {"formula": "BaO2", "space_group": "I4/mmm", "lattice_lengths_A": [3.79, 3.79, 6.813], "face": "(001)", "cells_in_the_ending": 1, "outer_planes_before_relaxing": "O, Ba at 0.7 Å, O at 1.5 Å", "on_the_relaxed_bare_face": "each element's outermost atom lies at a depth of 0.0 Å for O and 0.8 Å for Ba", "note": "The lattice lengths are the unstrained crystal's, and the bare levels the strained film's.", "hse06_gap_eV": 3.86, "r2scan_rvv10_gap_without_spin_orbit_coupling_eV": 2.68, "spin_orbit_coupling_included": true, "bare_ionisation_energy_eV": 5.6, "bare_electron_affinity_eV": 1.74}, "fit": "5 cells of BaO₂(001) on 4 of CdSe(100), with [2-10] along [01-1], in 74.7 Å² and 154 atoms; the film is strained by +2.0% and +2.0% in the plane and −0.6% along its normal", "values": {"valence_offset_eV": -0.73, "conduction_offset_eV": 1.74, "work_of_separation_J_per_m2": 0.45, "shortest_distance_across_A": 2.4, "interface_dipole_eV": -0.96, "alignment": "straddling (type I), with the lower conduction edge in CdSe and the higher valence edge in CdSe"}, "standard_errors": {}, "definitions": {"valence_offset_eV": "The film's valence edge less the substrate's.", "conduction_offset_eV": "The film's conduction edge less the substrate's.", "work_of_separation_J_per_m2": "The energy to part the interface into two relaxed slabs, with the film still strained.", "shortest_distance_across_A": "The shortest distance between an atom of the substrate and one of the film.", "interface_dipole_eV": "How far joining raises the film's levels against the substrate's, from where a common vacuum level puts them."}, "search": ["the learned potential PET-MAD, with D3's dispersion, relaxed 32 placings of 2 pairs of endings, and has a work of separation of 0.42 J/m² for this one", "CdSe(100) is made neutral by a partly filled outer plane, and ends, before relaxing and in 2 cells of its face, in Cd, Se₂ at 1.5 Å", "BaO₂ ends, before relaxing and in one cell of its face, in O, Ba at 0.7 Å, O at 1.5 Å"], "other_endings": ["in the same DFT with CdSe ending in Se, Cd₂ at 1.5 Å, which ranks 0.52 J/m² behind: valence offset +0.58 eV, conduction offset +3.05 eV, dipole −0.91 eV and work of separation 0.21 J/m², with a bare ionisation energy of 7.09 eV for CdSe and O–Se nearest across (its joined cell's furthest atom, of Cd, moved 0.72 Å; less sure, for charge in r²SCAN's own bands)"], "bonding": "shortest distance across 2.40 Å (O–Cd, the film's atom first); contacts within 1.17 times their covalent radii and 0.7 Å of both atoms' shortest: O–Cd 2.7 per nm² at 2.40–2.41 Å, Ba–Se 2.7 per nm² at 3.49 Å", "structure": {"cell_A": [[0.0, 8.642, 0.0], [-8.642, 0.0, 0.0], [0.0, 0.0, 56.0]], "symbols": "Cd Se Se Cd Cd Se Se Cd Cd Se Se Cd Cd Se Se Cd Cd Se Se Cd Cd Se Se Cd Cd Se Se Cd Cd Se Se Cd Cd Se Se Cd Cd Se Se Cd Cd Se Se Cd Cd Se Se Cd Cd Se Se Cd Cd Se Se Cd Cd Se Se Cd Cd Se Se Cd O Ba O O Ba O O Ba O O Ba O O Ba O O Ba O O Ba O O Ba O O Ba O O Ba O O Ba O O Ba O O Ba O O Ba O O Ba O O Ba O O Ba O O Ba O O Ba O O Ba O O Ba O O Ba O O Ba O O Ba O O Ba O O Ba O O Ba O O Ba O O Ba O O Ba O", "substrate_atoms": 64, "positions_from_the_learned_potential_A": [[-0.01, 8.64, 6.69], [-6.77, 4.32, 6.81], [-1.88, 4.32, 6.81], [-2.16, 6.48, 8.36], [-2.17, 2.16, 8.37], [-0.0, 2.15, 9.91], [-0.01, 6.5, 9.91], [-4.32, 4.32, 11.43], [-8.64, 4.32, 11.43], [-6.48, 4.32, 12.96], [-2.16, 4.32, 12.96], [-6.48, 2.16, 14.49], [-2.16, 2.16, 14.49], [-0.0, 2.16, 16.01], [0.0, 6.48, 16.01], [-0.0, 0.0, 17.54], [0.0, 4.32, 17.54], [-6.48, 4.32, 19.07], [-2.16, 4.32, 19.07], [-2.16, 6.48, 20.6], [-2.16, 2.16, 20.6], [0.0, 2.16, 22.13], [0.0, 6.48, 22.13], [-0.0, 0.0, 23.65], [0.0, 4.32, 23.65], [-6.5, 4.38, 25.18], [-2.14, 4.39, 25.18], [-6.49, 2.16, 26.6], [-6.47, 6.48, 26.82], [-0.0, 1.55, 28.09], [-8.63, 6.44, 28.39], [-0.08, 3.96, 28.66], [-4.33, 4.31, 6.69], [-2.45, 8.64, 6.81], [-6.21, 8.64, 6.81], [-6.49, 2.16, 8.36], [-6.49, 6.48, 8.37], [-4.33, 6.47, 9.91], [-4.33, 2.17, 9.91], [-8.64, 8.64, 11.43], [-4.32, 8.64, 11.43], [-2.16, 0.0, 12.96], [-6.48, 8.64, 12.96], [-2.16, 6.48, 14.49], [-6.48, 6.48, 14.49], [-4.32, 6.48, 16.01], [-4.32, 2.16, 16.01], [-4.32, 4.32, 17.54], [-4.32, 0.0, 17.54], [-2.16, 0.0, 19.07], [-6.48, 0.0, 19.07], [-6.48, 2.16, 20.6], [-6.48, 6.48, 20.6], [-4.32, 6.48, 22.13], [-4.32, 2.16, 22.13], [-4.32, 4.32, 23.65], [-4.32, 0.0, 23.65], [-2.17, 8.58, 25.18], [-6.46, 8.58, 25.18], [-2.15, 6.48, 26.82], [-2.16, 2.16, 26.59], [-4.31, 6.54, 28.39], [-4.33, 2.78, 28.08], [-4.23, 0.38, 28.65], [-8.19, 5.64, 49.31], [-2.13, 6.5, 48.55], [-4.73, 7.37, 47.82], [-2.13, 6.51, 45.94], [-4.73, 7.37, 45.2], [-2.13, 6.51, 44.47], [-8.18, 5.65, 42.57], [-2.13, 6.51, 41.82], [-4.72, 7.38, 41.08], [-2.13, 6.51, 39.18], [-4.72, 7.38, 38.44], [-2.13, 6.51, 37.69], [-8.18, 5.65, 35.8], [-2.13, 6.5, 35.06], [-4.73, 7.37, 34.32], [-2.13, 6.51, 32.51], [-4.73, 7.24, 31.75], [-2.14, 6.49, 31.02], [-4.73, 7.36, 49.31], [-7.32, 8.23, 48.55], [-1.27, 0.46, 47.82], [-7.32, 8.24, 45.94], [-1.27, 0.46, 45.2], [-7.31, 8.24, 44.47], [-4.72, 7.38, 42.57], [-7.31, 8.24, 41.82], [-1.26, 0.46, 41.08], [-7.31, 8.24, 39.18], [-1.26, 0.46, 38.44], [-7.31, 8.24, 37.69], [-4.72, 7.38, 35.8], [-7.31, 8.25, 35.07], [-1.27, 0.49, 34.31], [-7.31, 8.29, 32.49], [-1.22, 0.42, 31.61], [-7.24, 8.27, 31.0], [-6.46, 2.18, 49.31], [-0.41, 3.04, 48.55], [-3.0, 3.91, 47.82], [-0.41, 3.06, 45.94], [-3.0, 3.91, 45.2], [-0.4, 3.06, 44.47], [-6.45, 2.19, 42.57], [-0.4, 3.06, 41.82], [-2.99, 3.92, 41.08], [-0.4, 3.06, 39.18], [-2.99, 3.92, 38.44], [-0.4, 3.06, 37.69], [-6.45, 2.19, 35.8], [-0.41, 3.06, 35.03], [-3.0, 3.89, 34.31], [-0.43, 3.22, 32.36], [-3.05, 3.92, 31.62], [-0.42, 3.01, 30.87], [-3.0, 3.91, 49.31], [-5.59, 4.77, 48.55], [-8.18, 5.64, 47.82], [-5.59, 4.78, 45.94], [-8.18, 5.64, 45.2], [-5.58, 4.78, 44.47], [-2.99, 3.92, 42.57], [-5.58, 4.79, 41.82], [-8.18, 5.65, 41.08], [-5.58, 4.78, 39.18], [-8.18, 5.65, 38.44], [-5.58, 4.78, 37.69], [-2.99, 3.92, 35.8], [-5.58, 4.76, 35.07], [-8.17, 5.66, 34.32], [-5.59, 4.72, 32.49], [-8.17, 5.75, 31.75], [-5.67, 4.73, 31.01], [-1.27, 0.45, 49.31], [-3.86, 1.31, 48.55], [-6.46, 2.19, 47.82], [-3.86, 1.33, 45.94], [-6.45, 2.19, 45.2], [-3.86, 1.33, 44.47], [-1.26, 0.46, 42.57], [-3.85, 1.33, 41.82], [-6.45, 2.19, 41.08], [-3.86, 1.33, 39.18], [-6.45, 2.19, 38.44], [-3.86, 1.33, 37.69], [-1.26, 0.46, 35.8], [-3.85, 1.31, 35.03], [-6.45, 2.19, 34.32], [-3.83, 1.15, 32.36], [-6.45, 2.17, 31.66], [-3.85, 1.34, 30.87]], "relaxed_positions_A": [[-0.01, 8.64, 6.69], [-6.77, 4.32, 6.81], [-1.88, 4.32, 6.81], [-2.16, 6.48, 8.36], [-2.17, 2.16, 8.37], [-0.0, 2.15, 9.91], [-0.01, 6.5, 9.91], [-4.32, 4.32, 11.43], [-8.64, 4.32, 11.43], [-6.48, 4.32, 12.96], [-2.16, 4.32, 12.96], [-6.48, 2.16, 14.49], [-2.16, 2.16, 14.49], [0.0, 2.16, 16.01], [0.0, 6.48, 16.01], [0.0, 0.0, 17.54], [0.0, 4.32, 17.54], [-6.48, 4.32, 19.07], [-2.16, 4.32, 19.07], [-2.16, 6.48, 20.6], [-2.16, 2.16, 20.6], [0.0, 2.16, 22.13], [0.0, 6.48, 22.13], [0.0, 0.0, 23.65], [0.0, 4.32, 23.65], [-6.5, 4.37, 25.17], [-2.15, 4.38, 25.17], [-6.48, 2.16, 26.62], [-6.47, 6.48, 26.81], [-0.01, 1.57, 28.11], [-8.63, 6.47, 28.38], [-0.08, 3.99, 28.71], [-4.33, 4.31, 6.69], [-2.45, 8.64, 6.81], [-6.21, 8.64, 6.81], [-6.49, 2.16, 8.36], [-6.49, 6.48, 8.37], [-4.33, 6.47, 9.91], [-4.33, 2.17, 9.91], [-8.64, 8.64, 11.43], [-4.32, 8.64, 11.43], [-2.16, 0.0, 12.96], [-6.48, 8.64, 12.96], [-2.16, 6.48, 14.49], [-6.48, 6.48, 14.49], [-4.32, 6.48, 16.01], [-4.32, 2.16, 16.01], [-4.32, 4.32, 17.54], [-4.32, 0.0, 17.54], [-2.16, 0.0, 19.07], [-6.48, 0.0, 19.07], [-6.48, 2.16, 20.6], [-6.48, 6.48, 20.6], [-4.32, 6.48, 22.13], [-4.32, 2.16, 22.13], [-4.32, 4.32, 23.65], [-4.32, 0.0, 23.65], [-2.17, 8.59, 25.17], [-6.47, 8.59, 25.17], [-2.15, 6.49, 26.81], [-2.16, 2.17, 26.6], [-4.31, 6.5, 28.38], [-4.32, 2.76, 28.11], [-4.22, 0.35, 28.71], [-8.19, 5.62, 49.31], [-2.14, 6.48, 48.55], [-4.73, 7.36, 47.82], [-2.14, 6.5, 45.95], [-4.73, 7.36, 45.2], [-2.13, 6.5, 44.47], [-8.18, 5.64, 42.57], [-2.13, 6.5, 41.83], [-4.72, 7.36, 41.08], [-2.13, 6.5, 39.19], [-4.72, 7.36, 38.44], [-2.13, 6.5, 37.69], [-8.18, 5.64, 35.8], [-2.13, 6.5, 35.07], [-4.74, 7.35, 34.33], [-2.13, 6.5, 32.49], [-4.74, 7.24, 31.77], [-2.13, 6.5, 31.01], [-4.73, 7.35, 49.31], [-7.32, 8.21, 48.55], [-1.27, 0.44, 47.82], [-7.32, 8.23, 45.95], [-1.27, 0.44, 45.2], [-7.32, 8.23, 44.47], [-4.72, 7.36, 42.57], [-7.32, 8.23, 41.83], [-1.27, 0.45, 41.08], [-7.32, 8.23, 39.19], [-1.27, 0.45, 38.44], [-7.32, 8.23, 37.69], [-4.72, 7.36, 35.8], [-7.32, 8.24, 35.08], [-1.26, 0.49, 34.31], [-7.31, 8.28, 32.48], [-1.23, 0.41, 31.62], [-7.23, 8.28, 30.99], [-6.46, 2.17, 49.31], [-0.41, 3.03, 48.55], [-3.0, 3.9, 47.82], [-0.41, 3.04, 45.95], [-3.0, 3.9, 45.2], [-0.4, 3.04, 44.47], [-6.45, 2.18, 42.57], [-0.4, 3.04, 41.83], [-3.0, 3.91, 41.08], [-0.4, 3.04, 39.19], [-3.0, 3.91, 38.44], [-0.4, 3.04, 37.69], [-6.45, 2.18, 35.8], [-0.41, 3.05, 35.04], [-3.01, 3.87, 34.31], [-0.44, 3.24, 32.34], [-3.04, 3.94, 31.63], [-0.42, 3.0, 30.87], [-3.01, 3.89, 49.31], [-5.6, 4.76, 48.55], [-8.19, 5.63, 47.82], [-5.6, 4.77, 45.95], [-8.19, 5.63, 45.2], [-5.59, 4.77, 44.47], [-3.0, 3.91, 42.57], [-5.59, 4.77, 41.83], [-8.18, 5.64, 41.08], [-5.59, 4.77, 39.19], [-8.18, 5.64, 38.44], [-5.59, 4.77, 37.69], [-3.0, 3.91, 35.8], [-5.59, 4.76, 35.08], [-8.17, 5.65, 34.33], [-5.6, 4.71, 32.48], [-8.17, 5.75, 31.76], [-5.67, 4.72, 31.0], [-1.28, 0.44, 49.31], [-3.87, 1.3, 48.55], [-6.46, 2.17, 47.82], [-3.87, 1.31, 45.95], [-6.46, 2.17, 45.2], [-3.86, 1.31, 44.47], [-1.27, 0.45, 42.57], [-3.86, 1.32, 41.83], [-6.45, 2.18, 41.08], [-3.86, 1.31, 39.19], [-6.45, 2.18, 38.44], [-3.86, 1.31, 37.69], [-1.27, 0.45, 35.8], [-3.85, 1.31, 35.04], [-6.45, 2.18, 34.32], [-3.83, 1.12, 32.34], [-6.45, 2.18, 31.68], [-3.85, 1.34, 30.87]], "largest_force_eV_per_A": 0.015}, "notes_on_the_results": {"warnings": ["CdSe's bare levels, and so the dipole, are those of its partly filled plane, and may be far from a real surface's. So may the line-up, where the crystals hardly bond.", "Alone, the slab of CdSe has rearranged, moving an atom of Cd by 1.4 Å, much as in the joined cell. Its bare levels are that slab's, and the work is measured against it."]}, "run_times": ["structure search with the learned potential PET-MAD and D3 (154 atoms): 359 s on 16 vCPUs (AMD EPYC).", "r²SCAN+rVV10 potentials and edges of a bulk crystal in our DFT code, 2 runs (2 to 3 atoms): 4 to 6 s each on 16 vCPUs (Intel Xeon).", "HSE06 band edges of a bulk crystal in our DFT code, 2 runs (2 to 3 atoms): 8 to 11 s each on 16 vCPUs (AMD EPYC, Intel Xeon).", "r²SCAN+rVV10 relaxation of a slab in our DFT code, 5 runs (64 to 154 atoms): 64 to 723 s each on 16 vCPUs (AMD EPYC).", "r²SCAN+rVV10 single point of a slab in our DFT code, 4 runs (64 to 154 atoms): 87 to 817 s each on 16 vCPUs (AMD EPYC, Intel Xeon).", "r²SCAN+rVV10 single point of a slab in our DFT code (154 atoms): 407 s on 60 vCPUs (AMD EPYC)."]}